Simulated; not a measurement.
{"property": "nucleation of a metal on a surface: a small cluster, flat against heaped", "metal": "Sb", "atoms": 4, "substrate": "Ru(0001), with a full layer of H in fcc hollows", "series": ["Sb clusters on Ru(0001), with a full layer of H in fcc hollows, by the number of atoms", "Clusters of 4 atoms on Ru(0001), with a full layer of H in fcc hollows, by the metal", "Clusters of 4 Sb atoms, by the substrate"], "slab": "The slab was cut from the bulk crystal, with 4 atomic layers. The lowest 2 are held at the bulk's places. Its cell has 80 atoms.", "method": "Plane-wave PAW DFT, with a dipole correction, a 3×3 k-mesh and 0.15 eV of Gaussian smearing, from which the energies are extrapolated to none. r²SCAN+rVV10 (cutoff 510 eV) chose the structures. RPBE (510 eV) and PBEsol (510 eV) relaxed those again wherever they give a value, with no wider search. All are on r²SCAN+rVV10's lattice. In the DFT code each final energy had a search for lower electronic states with collinear spins, which doesn't try every magnetic order. There is no spin–orbit, zero-point or thermal term, and no vibrations were calculated. The free atom is in each method's lowest state, which needn't be the real atom's.", "search": "The learned potentials PET-MAD-S v1.6.0 and PET-OMat-S v1.0.0 (with D3) and a third one relaxed 450 random, grown and altered starts, and any that split or came within 4.3 Å of its periodic image was dropped. r²SCAN+rVV10 at 450 eV on a 2×2 k-mesh shifted off Γ began to relax 19 of their low structures, and went on with 4, of which 3 had the full settings. A potential also chose some of the relaxations' steps, but every structure here ends on DFT's own forces (at most 0.06 eV/Å, or 0.08 in the other relaxed methods).", "definitions": "A cluster is heaped if an atom sits on top of others, or stands over 1.2 Å above one and clearly further from the slab, so an upright one counts. Any other is called flat, and can be tilted, puckered or even three-dimensional. Either may be a saddle. One under which a bond of the slab has parted counts apart, as reacted. Reactions, alloying and defects weren't searched for. But for their difference, the energies are of the lower of flat and heaped, and a positive binding is a gain.", "known_errors": "This method missed our own marks against measurements. In r²SCAN+rVV10, dimers' binding on metals had a median error of 47% (0.09 eV; always guessing the measured median gives 34%), too strong in 6 of 14, with the right sign in 10 of 11 changes over 0.1 eV. Lone atoms' binding, nearly all on metals, had a median error of 26% (0.53 eV; always guessing the measured median gives 15%), too strong in 21 of 26, with the right sign in 48 of 62 changes over 0.1 eV. Whether the flat cluster of six is the lower gave the observed wetting in 50 of 59 pairs, and wrongly said 'wets' in 9 and 'does not wet' in 0, while guessing that metals alone are wetted gets 50. No nitride, silica or passivated face was among these. A search of twice the effort from another seed, on 25 random pairs of this sort, ended over 0.1 eV lower for 8 of 129 structures and as much higher for 1 (by at most 1.2 eV, or 11% of that one's binding against free atoms). It found 6 forms that the first hadn't, and missed 3. With a denser mesh (and a metal one layer thicker) or a wider sheet, the binding per atom of 12 clusters of four against free atoms moved by at most 0.09 eV (2%). Heaped less flat moved by at most 0.11 eV (10% of its mean size), but for one case whose new search missed the lowest heap, by 2.0 eV.", "doubts": ["Some of these results are doubtful; see the notes after them."], "energies_eV": {"heaped less flat, for the whole cluster (positive if flat is lower)": {"r²SCAN+rVV10": 1.83, "RPBE": 1.44, "PBEsol": 1.88}, "binding per atom, against lone adatoms": {"r²SCAN+rVV10": -0.14, "RPBE": -0.14, "PBEsol": -0.09}, "binding of the last atom, against a lone adatom": {"r²SCAN+rVV10": -0.33, "RPBE": -0.33, "PBEsol": -0.24}, "binding per atom, against free atoms": {"r²SCAN+rVV10": 3.23, "RPBE": 2.46, "PBEsol": 3.62}, "binding against two clusters, of 2 and 2 atoms": {"r²SCAN+rVV10": -0.44, "RPBE": -0.4, "PBEsol": -0.33}}, "agreement_on_the_sign": {"heaped less flat, for the whole cluster (positive if flat is lower)": "all 3 methods agree", "binding per atom, against lone adatoms": "all 3 methods agree"}, "structures_in_r²SCAN+rVV10": {"surface_cell_ang": [[10.79, 0.0], [-5.39, 9.34]], "flat": {"shape": "planar", "raised_atoms": 0, "distances_between_neighbours_ang": [3.15, 3.16, 3.19, 3.19, 3.42], "each_atom's_nearest_in_the_slab_ang": ["Ru 2.62, Ru 2.69, Ru 2.69, H 2.82, H 2.82", "Ru 2.61, Ru 2.69, Ru 2.70, H 2.75, H 2.87, H 2.95", "Ru 2.61, Ru 2.69, Ru 2.70, H 2.75, H 2.87, H 2.95", "Ru 2.64, Ru 2.64, Ru 2.71, H 2.73, H 2.73"], "heights_over_the_clean_slab's_highest_atom_but_H_ang": [2.31, 2.35, 2.35, 2.31], "largest_move_of_a_slab_atom_but_H_ang": 0.41, "bader_charge_e": 1.16, "atoms'_Hirshfeld_moments_muB": [0.0, 0.0, 0.0, 0.0], "moment_of_the_cell_muB": 0.0, "work_function_eV": 4.41, "binding_within_the_cluster_lifted_off_and_frozen_eV": 5.18, "binding_of_that_frozen_cluster_to_the_slab_eV": 7.75, "distance_to_its_periodic_image_ang": 6.7, "atoms_from_its_middle_ang": ["Sb 2.30 1.33 -0.02", "Sb 0.87 -1.48 0.02", "Sb -0.85 1.49 0.02", "Sb -2.32 -1.34 -0.02"], "nearest_slab_atoms_ang": ["Ru 0.74 -2.76 -2.25", "Ru -2.02 2.02 -2.25", "Ru 3.45 1.99 -2.28", "Ru -3.38 -0.37 -2.23", "Ru -2.01 -2.74 -2.24", "Ru 0.73 2.04 -2.09", "Ru 2.13 -0.39 -2.08", "Ru -0.65 -0.37 -1.92", "H -4.74 -1.11 -1.26", "H -3.33 -3.55 -1.27", "H 2.07 -3.57 -1.29", "H -2.06 3.58 -1.29", "H 4.82 1.23 -1.30", "H 3.47 3.56 -1.30", "H -0.64 -3.55 -1.27", "H -3.39 1.23 -1.27", "H 3.51 -1.16 -1.25", "H 0.75 3.62 -1.25", "H 0.68 -1.09 -3.12", "H -0.60 1.14 -3.12", "H -1.92 -1.10 -3.16", "H 2.03 1.17 -3.19"]}, "heaped": {"shape": "three-dimensional", "raised_atoms": 1, "distances_between_neighbours_ang": [2.84, 2.95, 2.95, 3.09], "each_atom's_nearest_in_the_slab_ang": ["Ru 2.64, Ru 2.74, Ru 2.77, H 2.83, H 2.88, H 2.94", "Ru 2.64, Ru 2.74, Ru 2.77, H 2.83, H 2.88, H 2.94", "H 3.04", "H 2.28, H 2.41, H 2.41, Ru 2.74, Ru 2.74, Ru 2.76"], "heights_over_the_clean_slab's_highest_atom_but_H_ang": [2.3, 2.3, 4.03, 2.33], "largest_move_of_a_slab_atom_but_H_ang": 0.13, "bader_charge_e": 0.76, "atoms'_Hirshfeld_moments_muB": [0.0, 0.0, 0.0, 0.0], "moment_of_the_cell_muB": 0.0, "work_function_eV": 4.46, "binding_within_the_cluster_lifted_off_and_frozen_eV": 6.16, "binding_of_that_frozen_cluster_to_the_slab_eV": 4.95, "distance_to_its_periodic_image_ang": 6.5, "atoms_from_its_middle_ang": ["Sb -0.51 2.08 -0.44", "Sb -2.06 -0.60 -0.44", "Sb 0.30 -0.17 1.29", "Sb 2.27 -1.31 -0.41"], "nearest_slab_atoms_ang": ["H 0.66 -0.38 -1.73", "H 1.43 -3.26 -1.55", "H 3.53 0.39 -1.55", "Ru -1.95 -2.04 -2.64", "Ru 0.79 2.70 -2.64", "Ru -3.34 0.35 -2.66", "Ru -1.97 2.72 -2.66", "Ru 2.16 0.31 -2.62", "Ru 0.81 -2.02 -2.62", "Ru 3.49 -2.01 -2.79", "Ru -0.63 0.36 -2.61", "H -3.29 -2.82 -1.69", "H 0.80 4.26 -1.69", "H -0.62 -2.76 -1.69", "H 2.08 1.92 -1.69", "H -1.98 4.31 -1.67", "H -4.72 -0.45 -1.67", "H -3.36 1.94 -1.68", "H -1.94 -0.46 -3.66", "H -0.57 1.91 -3.66", "H 4.84 -2.79 -1.69"]}}, "lone_adatom": {"binding_against_the_free_atom_eV": {"r²SCAN+rVV10": 3.37, "RPBE": 2.6, "PBEsol": 3.71}, "in_r²SCAN+rVV10": {"each_atom's_nearest_in_the_slab_ang": ["Ru 2.63, Ru 2.63, Ru 2.63, H 2.94, H 2.94, H 2.94"], "heights_over_the_clean_slab's_highest_atom_but_H_ang": [2.2], "largest_move_of_a_slab_atom_but_H_ang": 0.1, "bader_charge_e": 0.38, "atoms'_Hirshfeld_moments_muB": [0.0], "moment_of_the_cell_muB": 0.0, "work_function_eV": 4.8}}, "free_atom's_unpaired_electrons": {"r²SCAN+rVV10": 3.0, "RPBE": 3.0, "PBEsol": 3.0}, "clean_slab_in_r²SCAN+rVV10": {"work_function_eV": 5.06}, "other_runs": "Those of the lone adatom, the clean slab and the other references are in this pair's record of two atoms, and each smaller cluster's in its own.", "notes_on_the_results": {"doubts": ["The lone adatom has pushed an H beneath the metal's top layer. So a binding against lone adatoms counts that gain for every one of them, and doesn't say how atoms bind when they meet on the intact surface."]}, "run_times": ["relaxations with a learned potential, and not DFT, 5 runs (84 atoms): 1 to 23 s each on one shared H100.", "search for a cluster's structures on the learned potential PET-MAD-S v1.6.0 (84 atoms): 485 s on 8 vCPUs (AMD EPYC).", "search for a cluster's structures on the learned potential PET-OMat-S v1.0.0 (84 atoms): 316 s on 8 vCPUs (AMD EPYC).", "r²SCAN+rVV10 points of a first look at a cluster, in the DFT code, 9 runs (84 atoms): 10 to 13 s each on one H100.", "r²SCAN+rVV10 points of a first look at a cluster (first steps chosen on PET-MAD-S v1.6.0, corrected to them), in the DFT code, 5 runs (84 atoms): 18 to 21 s each on one H100.", "r²SCAN+rVV10 points of a first look at a cluster (first steps chosen on PET-OMat-S v1.0.0, corrected to them), in the DFT code, 5 runs (84 atoms): 16 to 26 s each on one H100.", "r²SCAN+rVV10 points that relax a cluster, with the search for lower states (first steps chosen on PET-MAD-S v1.6.0, corrected to them), in the DFT code, 2 runs (84 atoms): 45 to 49 s each on one H100.", "r²SCAN+rVV10 points that relax a cluster, with the search for lower states (first steps chosen on PET-OMat-S v1.0.0, corrected to them), in the DFT code (84 atoms): 50 s on one H100.", "RPBE points that relax a cluster, with the search for lower states (first steps chosen on PET-MAD-S v1.6.0, corrected to them), in the DFT code, 2 runs (84 atoms): 40 to 50 s each on one H100.", "PBEsol points that relax a cluster, with the search for lower states (first steps chosen on PET-MAD-S v1.6.0, corrected to them), in the DFT code, 2 runs (84 atoms): 38 to 47 s each on one H100.", "r²SCAN+rVV10 single points of a cluster lifted off its slab, with the search for lower states, in the DFT code, 2 runs (4 atoms): 12 s each on one H100."]}